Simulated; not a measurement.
{"formula": "Ba7Ge3N2", "space_group": "Cmmm", "property": "plasma frequency and Fermi velocity", "method": {"name": "r²SCAN", "program": "The DFT code and BoltzTraP2 26.3.1", "known_error": "In our tests on 28 metals, its plasma frequencies missed the measured ones by 13% in the median and were mostly too high, most of all in the magnets Fe and FeSn, at 1.7 and 2.6 times the measured."}, "notes": ["BoltzTraP2 interpolated the bands from 1692 irreducible k-points. The sums over the Fermi surface are at 300 K, without spin–orbit coupling. The plasma frequency is Drude's, unscreened. All electrons are taken to have one mean free path λ, which isn't calculated. Correlations that make electrons heavier are left out."], "caution": "Some of these results are doubtful; see the notes after them.", "values": {"plasma_frequency_eV": 1.11, "rms_fermi_velocity_1e5_m_per_s": 3.17, "resistivity_times_mean_free_path_1e-16_ohm_m2": 134, "lowest_plasma_frequency_eV": 0.63, "highest_plasma_frequency_eV": 1.33, "resistivity_times_mean_free_path_along_best_axis_1e-16_ohm_m2": 98.3, "resistivity_times_mean_free_path_along_worst_axis_1e-16_ohm_m2": 337}, "structure": {"cell": {"a": 5.171, "b": 26.451, "c": 5.544}, "sites": [["Ba", "2a", 0, 0, 0], ["Ba", "4i", 0, 0.2046, 0], ["Ba", "4i", 0, 0.4094, 0], ["Ba", "4j", 0, 0.112, 0.5], ["Ge", "2c", 0.5, 0, 0.5], ["Ge", "4j", 0, 0.2825, 0.5], ["N", "4i", 0, 0.1095, 0]], "relaxed_in": "r²SCAN", "starting_structure": "a guess, made by putting other elements into a known structure and scaling its cell"}, "ground_state": {"method": "r²SCAN", "program": "dft", "energy_above_hull_meV_per_atom": 111, "magnetic_order": "none"}, "notes_on_the_results": {"notes": ["The plasma frequency is 1.33 eV along a, 1.23 along c and 0.63 along b, with a root mean square of 1.11. On their own k-mesh, these sums have 0.15 states per eV and atom at the Fermi level.", "The resistivity times λ is 98.3 × 10⁻¹⁶ Ω m² along a, 108 along c and 337 along b, with a harmonic mean of 134.", "In this method it has few carriers, whose number rests on a slight overlap of the bands, so these figures are only rough."]}, "run_times": {"this_property": ["r²SCAN single point with band energies, 9 runs (12 atoms, 189 k-points): from 16 s (bands at 50 k-points) to 76 s (bands at 1,692 k-points) on 16 vCPUs (AMD EPYC), summing to 4.6 min.", "BoltzTraP2, band interpolation and Boltzmann transport, 5 runs (12 atoms, 6 bands): from 2 s (50 irreducible k-points) to 15 s (1,692 irreducible k-points) on 4 vCPUs (AMD EPYC), summing to 26 s.", "Together these used 75 vCPU-minutes."]}}